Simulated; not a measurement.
{"formula": "KNdSiSe4", "space_group": "P2_1", "property": "effective masses", "method": {"name": "r²SCAN+rVV10 without spin–orbit coupling or phonons, as the bare bands' conductivity masses, averaged over each edge's carriers at 300 K", "program": "Our DFT code and BoltzTraP2 26.3.1", "known_error": "We have no test with 4f electrons in the core, and in our tests against HSE06 with spin–orbit coupling, r²SCAN's mean masses were 8% off for the electrons of 12 semiconductors and 13% off for the holes of nine, which were mostly too light."}, "notes": ["A carrier's mass is the harmonic mean over directions.", "The distance to the next band is the least at one k-point, among the states within 0.1 eV of the edge.", "Real 4f levels, which are left out, can lie within the gap, and then take the place of a band edge.", "Coordinates of k are in the reciprocal axes of the conventional cell.", "The remaining notes are on the crystal's structure and ground state.", "Nd is calculated as trivalent, with its 4f electrons held in the core, so their moment and levels are left out. Its PAW file is pslibrary's, regenerated with an added f projector that was set by agreement with VASP.", "The gap in r²SCAN+rVV10 is usually too narrow, but the 4f levels that are left out, above all Pr's and Tb's, can really lie inside a wide gap, and make the real one narrower still."], "values": {"electron_mass_mₑ": 1.2, "electron_masses_by_direction_mₑ": {"along b": 0.69, "at 2° from a": 0.99, "at 2° from the normal to the ab plane": 9.4}, "electron_density_of_states_mass_mₑ": 2.1, "effective_density_of_conduction_states_at_300_K_per_cm3": 7.9e+19, "conduction_bottom_at": "near k = (0.45, 0, −0.19)", "distance_to_the_next_conduction_band_eV": 0.41, "hole_mass_mₑ": 0.84, "hole_masses_by_direction_mₑ": {"along b": 0.3, "at 5° from the normal to the bc plane": 5.8, "at 5° from c": 14}, "hole_density_of_states_mass_mₑ": 2.3, "effective_density_of_valence_states_at_300_K_per_cm3": 8.5e+19, "valence_top_at": "Γ", "distance_to_the_next_valence_band_eV": 0.05}, "structure": {"cell": {"a": 6.747, "b": 6.956, "c": 8.858, "beta": 107.94}, "sites": [["K", "2a", 0.2357, 0, 0.4354], ["Nd", "2a", 0.2706, 0.0094, 0.948], ["Si", "2a", 0.2843, 0.4782, 0.1846], ["Se", "2a", 0.0884, 0.4768, 0.348], ["Se", "2a", 0.0888, 0.4332, 0.9276], ["Se", "2a", 0.4734, 0.7396, 0.765], ["Se", "2a", 0.4854, 0.747, 0.2202]], "relaxed_in": "r²SCAN+rVV10", "starting_structure": "a guess, made by putting other elements into another crystal's structure, and relaxing or resizing it with learned potentials"}, "ground_state": {"method": "r²SCAN+rVV10", "program": "our DFT code", "energy_above_hull_meV_per_atom": 0, "magnetic_order_without_4f_moments": "none"}, "run_times": {"this_property": ["Our DFT code, r²SCAN+rVV10 single point with band energies, 6 runs (14 atoms, 24 k-points): from 15 s (bands at 252 k-points) to 56 s (bands at 320 k-points) on 16 vCPUs, summing to 3.3 min.", "BoltzTraP2, band interpolation and Boltzmann transport (14 atoms, 5 bands, 597 irreducible k-points): 41 s on 4 vCPUs (AMD EPYC).", "Together these used 56 vCPU-minutes."]}}